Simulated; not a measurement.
{"property": "cleavage", "host": "PbS", "host_structure": "rock-salt", "plane": "(1 1 0)", "series": ["The cleavage of rock-salt PbS", "The cleavage of rock-salt crystals on (1 1 0)"], "definition": "The work of separation is the energy to part the crystal at a cut, per unit area, and so is the sum of the two new faces' energies. The rigid one moves the two sides apart with no atom relaxed, and the traction is its slope with the opening. The cut is the one with the lowest relaxed work that was found in the plane's own cell, and the lowest work also counts any wider cell that was searched. Griffith's toughness is the stress intensity at which a sharp mode-I crack on this plane releases the lowest work, by anisotropic elasticity in plane strain. It is given as a range over the directions of the crack's front. It leaves out lattice trapping and plastic flow, so a ductile metal's real toughness is far higher. The z axis is the plane's normal, so a slab's upper face is (1 1 0).", "method": "r²SCAN in VASP 6.6.1 (a patched build), on 16 atoms that are 16.9 Å thick, in a cell of 4.23 × 5.98 Å, with about 12.5 Å of vacuum once they're apart. The learned potential PET-MAD ranked 2 cuts of the plane's own cell, and searched the lowest for other forms, in 34 relaxations from shakes and bursts of heat. It searched 3 doubled cells and the 2×2 one likewise, for reconstructions and stepped cuts, in 4762 more. r²SCAN then relaxed the starts that are listed, and every value and structure here is DFT's. No atom was added or removed, and a reconstruction of a longer period would be missed. Proposed forms in which a layer peels off were left out, since in a metastable crystal they begin another phase. So were clean faces on which the search's heat or hard shakes had put an atom on another element's site, or sunk one metal below another, which takes diffusion. The slab's middle, with 4 of its atoms, was held as in the crystal. The rest was relaxed on 20 k-points, and the energy is on 50 k-points, with Gaussian smearing of 0.1 eV and, where its faces differ, a dipole correction. A relaxation had that only if the slab has a gap and its two vacuum levels differ by over 1 eV. The closed cell has the same points in the plane, and its cut was opened by lengthening its third vector, with fewer points along that as it opens. All values are from plane waves to 600 eV and the PAW datasets Pb_d_GW and S_h (but Pb_d in HSE06). Stresses were corrected for the basis's Pulay stress. Moments, parallel on each face, were tried on the atoms that lose bonds, in the rigid cut and in any low slab with a gap under 0.6 eV. A magnetic state is given if it's over 4 meV lower, so where moments are just setting in, a traction can be too high by a few per cent of the peak. PBEsol and r²SCAN+rVV10 repeated the key energies, and the traction at r²SCAN's peak, as single points on its structures, strained to their own lattices, but for r²SCAN+rVV10, which is on r²SCAN's. HSE06 repeated the relaxed work on the unstrained structures and 8 k-points, with r²SCAN's change to the finer mesh added. The other functionals had the starting moments of r²SCAN's magnetic states, and tried no others. Bader's charges are from critic2. Neighbours are listed out to 3.65 Å, or to 1.22 times the nearest one's distance if that is more, and gaps are those on the k-mesh. There is no spin–orbit coupling, zero-point motion or temperature.", "known_errors": "On the cases calculated so far, the main method missed its check against published measurements, most of them taken from abstracts or at second hand: Griffith's toughness was off by 31% (0.18 MPa√m) at the median of 37 measured planes of brittle crystals, and too low in 25, and the order was right in 92% of the pairs whose measurements differ by over 30%. The plane of lowest toughness was one that is seen to cleave most readily in 36 of 47 crystals. In a sample of planes, a finer k-mesh or a thicker slab moved the work by under 1%, but by 3% where a face reconstructs deeply. Single points in a second code, our DFT code, on the same structures gave most works within 2%, and all within about 4%. With dispersion a slab still attracts its images: twice the vacuum raised such functionals' works by up to 0.013 J/m², which is 3% of a layered crystal's. A harder search of the wider cells was then added wherever a wider form competes, except in metallic elements, but such a plane may have a still lower one. The traction is that of the cut of the lowest rigid work, and on the learned potential another cut's peak is over 10% lower in 4% of planes.", "doubts": ["Some of these results are doubtful; see the notes after them."], "rigid_work_of_separation_J_per_m2": {"r2SCAN": 1.263, "PBEsol": 1.264, "r2SCAN+rVV10": 1.554}, "relaxed_work_of_separation_J_per_m2": {"r2SCAN": 0.773, "PBEsol": 0.923, "r2SCAN+rVV10": 1.072, "HSE06": 0.642}, "relaxed_work_of_separation_in_a_wider_cell_J_per_m2": {"r2SCAN": 0.644, "PBEsol": 0.737, "r2SCAN+rVV10": 0.962, "HSE06": 0.494}, "agreement_on_the_lowest_work": "The methods span 0.468 J/m², or 66% of their mean size.", "peak_traction_GPa": {"r2SCAN": 7.48, "PBEsol": 7.99, "r2SCAN+rVV10": 8.34}, "agreement_on_the_traction": "The methods span 0.86 GPa, or 11% of their mean size.", "opening_at_the_peak_r2SCAN_ang": 0.64, "Griffith_toughness_r2SCAN_MPa_sqrt_m": [0.224, 0.246], "stiffness_along_the_normal_r2SCAN_GPa": 98, "cut": {"bonds_broken_in_the_cell": "4 Pb–S of 2.99 Å", "outermost_atoms": "1 Pb + 1 S on both faces", "gap_between_its_atomic_planes_ang": 2.11, "bonds_broken_per_nm2": 15.8, "rigid_work_per_broken_bond_r2SCAN_eV": 0.5}, "perfect_crystal_r2SCAN": {"space_group": "Fm-3m (225)", "conventional_cell_to_which_the_indices_refer": {"a_ang": 5.978}, "gap_eV": 0.71, "atoms": [{"element": "Pb", "neighbours_ang": "6 S at 2.989", "bader_charge_e": 1.06}, {"element": "S", "neighbours_ang": "6 Pb at 2.989", "bader_charge_e": -1.06}]}, "rigid_opening_r2SCAN": {"columns": ["opening_ang", "energy_J_per_m2", "traction_GPa", "gap_eV"], "rows": ["0 | 0.0 | 0.01 | 0.71", "0.15 | 0.03 | 3.63 | 0.73", "0.3 | 0.103 | 5.87 | 0.74", "0.45 | 0.201 | 7.04 | 0.74", "0.6 | 0.311 | 7.46 | 0.74", "0.64 | 0.341 | 7.48 | 0.74", "0.8 | 0.46 | 7.26 | 0.74", "1.05 | 0.632 | 6.36 | 0.73", "1.4 | 0.829 | 4.78 | 0.74", "1.9 | 1.018 | 2.85 | 0.75", "2.6 | 1.158 | 1.24 | 0.74", "3.6 | 1.231 | 0.35 | 0.74", "apart | 1.263 | – | 0.74"]}, "starts_on_the_coarser_mesh_r2SCAN": [{"start": "the rigid cut", "work_J_per_m2": 0.82}, {"start": "the potential's lowest", "work_J_per_m2": 0.77, "ended": "as the one given"}, {"start": "a shake of the best", "work_J_per_m2": 0.77}, {"start": "the potential's lowest", "cells": 2, "cut": "another, which is stepped", "work_J_per_m2": 0.64, "ended": "as the one given"}, {"start": "the potential's lowest", "cells": 2, "cut": "another, which is stepped", "work_J_per_m2": 0.76}, {"start": "a shake of the best", "cells": 2, "cut": "another, which is stepped", "work_J_per_m2": 0.64}], "relaxed_slab_r2SCAN": {"ionisation_energy_of_the_highest_filled_level_which_may_be_a_surface_state_eV": 4.69, "outermost_atoms_of_either_face": [{"element": "Pb", "depth_ang": 0.0, "moved_outwards_ang": -0.08, "moved_sideways_ang": 0.49, "neighbours_ang": "1 S at 2.690, 2 S at 2.783, 1 S at 3.293", "bader_charge_e": 0.98}, {"element": "S", "depth_ang": 0.13, "moved_outwards_ang": -0.21, "moved_sideways_ang": 0.19, "neighbours_ang": "1 Pb at 2.690, 2 Pb at 2.782, 1 Pb at 3.293", "bader_charge_e": -1.0}, {"element": "S", "depth_ang": 1.8, "moved_outwards_ang": 0.24, "moved_sideways_ang": 0.29, "neighbours_ang": "2 Pb at 2.783, 1 Pb at 2.978, 1 Pb at 3.006, 2 Pb at 3.257", "bader_charge_e": -1.02}, {"element": "Pb", "depth_ang": 1.94, "moved_outwards_ang": 0.1, "moved_sideways_ang": 0.3, "neighbours_ang": "2 S at 2.782, 1 S at 2.978, 1 S at 3.006, 2 S at 3.216", "bader_charge_e": 1.04}], "structure": {"cell_ang": [[4.227, 0.0, 0.0], [0.0, 5.978, 0.0], [0.0, 0.0, 27.3]], "atoms_ang": ["Pb 2.113 2.496 6.327", "S -2.113 -6.169 6.456", "Pb 4.227 5.680 8.263", "S 0.000 -3.273 8.126", "Pb 6.340 8.812 10.601", "S 2.113 0.082 10.656", "Pb 8.454 11.957 12.590", "S 4.227 2.990 12.590", "Pb 10.567 14.945 14.703", "S 6.340 5.979 14.703", "Pb 12.680 18.090 16.692", "S 8.454 8.887 16.636", "Pb 14.794 21.222 19.030", "S 10.567 12.242 19.167", "Pb 16.907 24.406 20.965", "S 12.680 15.138 20.837"]}}, "slab_in_the_wider_cell_r2SCAN": {"cell": "5.98 × 8.45 Å", "sort": "a stepped cut, which shares the atoms otherwise between the sides", "slab_gap_eV": 1.05, "ionisation_energy_of_the_highest_filled_level_which_may_be_a_surface_state_eV": 4.62, "outermost_atoms_of_either_face": [{"element": "S", "depth_ang": 0.0, "neighbours_ang": "2 Pb at 2.730, 1 Pb at 2.857, 1 Pb at 3.121", "bader_charge_e": -1.02}, {"element": "Pb", "depth_ang": 0.02, "neighbours_ang": "2 S at 2.726, 1 S at 2.857, 1 S at 3.121", "bader_charge_e": 1.0}, {"element": "Pb", "depth_ang": 1.85, "neighbours_ang": "1 S at 2.730, 1 S at 2.819, 1 S at 2.960, 1 S at 3.018, 1 S at 3.220", "bader_charge_e": 1.03}, {"element": "S", "depth_ang": 1.88, "neighbours_ang": "1 Pb at 2.726, 1 Pb at 2.876, 1 Pb at 2.960, 1 Pb at 3.018, 1 Pb at 3.117", "bader_charge_e": -1.04}], "structure": {"cell_ang": [[0.0, 5.978, 0.0], [-8.454, 0.0, 0.0], [0.0, 0.0, 29.4]], "atoms_ang": ["Pb 2.113 -2.878 6.478", "S 0.123 -2.966 8.338", "Pb 8.562 -5.926 8.306", "S 2.113 -0.021 6.454", "Pb 4.118 -5.926 8.306", "S 2.113 -5.952 10.288", "Pb 10.567 -8.942 10.414", "S 4.104 -2.966 8.338", "Pb 6.340 -8.899 10.509", "S 4.227 -8.966 12.590", "Pb 12.680 -11.955 12.590", "S 6.340 -6.040 10.633", "Pb 8.454 -11.955 12.590", "S 6.340 -11.955 14.704", "Pb 14.794 -14.944 14.704", "S 8.454 -8.966 12.590", "Pb 10.567 -14.944 14.704", "S 8.454 -14.944 16.817", "Pb 16.907 -17.933 16.817", "S 10.567 -11.955 14.704", "Pb 12.680 -17.933 16.817", "S 10.567 -17.870 18.774", "Pb 19.021 -20.989 18.899", "S 12.680 -14.944 16.817", "Pb 14.794 -20.946 18.993", "S 12.803 -20.944 21.069", "Pb 21.243 -23.962 21.101", "S 14.794 -17.958 19.119", "Pb 16.799 -23.962 21.101", "S 14.794 -23.889 22.954", "Pb 23.247 -27.010 22.929", "S 16.785 -20.944 21.069"]}}, "notes_on_the_results": {"doubts": ["The narrow slab's relaxation reaches its held middle, whose bonds changed by up to 4.1% and whose forces reach 0.5 eV/Å. So a thicker slab may give a lower work.", "The wider slab's relaxation reaches its held middle, whose bonds changed by up to 4.6% and whose forces reach 0.3 eV/Å. So a thicker slab may give a lower work."]}, "run_times": ["r²SCAN relaxation of the crystal, in VASP (2 atoms): 210 s on 16 vCPUs (AMD EPYC).", "a search of cuts and their faces on the learned potential PET-MAD (16 atoms): 78 s on 16 vCPUs (AMD EPYC).", "r²SCAN relaxation of a slab, in VASP, 6 runs (16 to 32 atoms): 938 to 5,051 s each on 16 vCPUs (AMD EPYC, Intel Xeon).", "r²SCAN relaxation of a slab, from a shake, in VASP, 2 runs (16 to 32 atoms): 3,130 to 8,970 s each on 16 vCPUs (AMD EPYC).", "r²SCAN single point of the closed cell, in VASP, 2 runs (16 atoms): 72 to 472 s each on 16 vCPUs (AMD EPYC).", "r²SCAN single point of a slab, in VASP, 7 runs (16 to 32 atoms): 232 to 2,427 s each on 16 vCPUs (AMD EPYC, Intel Xeon).", "r²SCAN single point of a partly opened cut, in VASP, 11 runs (16 atoms): 244 to 523 s each on 16 vCPUs (AMD EPYC, Intel Xeon).", "PBEsol relaxation of the crystal, in VASP (2 atoms): 71 s on 16 vCPUs (AMD EPYC).", "PBEsol single point of the closed cell, in VASP (16 atoms): 133 s on 16 vCPUs (AMD EPYC).", "PBEsol single point of a slab, in VASP, 4 runs (16 to 32 atoms): 250 to 1,373 s each on 16 vCPUs (AMD EPYC).", "PBEsol single point of a partly opened cut, in VASP (16 atoms): 226 s on 16 vCPUs (AMD EPYC).", "r²SCAN+rVV10 single point of the closed cell, in VASP (16 atoms): 179 s on 16 vCPUs (AMD EPYC).", "r²SCAN+rVV10 single point of a slab, in VASP, 4 runs (16 to 32 atoms): 618 to 3,194 s each on 16 vCPUs (AMD EPYC).", "r²SCAN+rVV10 single point of a partly opened cut, in VASP (16 atoms): 434 s on 16 vCPUs (AMD EPYC).", "HSE06 single point of the closed cell, in VASP (16 atoms): 448 s on 32 vCPUs (Intel Xeon).", "HSE06 single point of a slab, in VASP, 3 runs (16 to 32 atoms): 778 to 2,035 s each on 32 vCPUs (AMD EPYC, Intel Xeon).", "a search of faces in a wider cell on the learned potential PET-MAD, 8 runs (32 to 64 atoms): 498 to 4,978 s each on 16 vCPUs (AMD EPYC).", "r²SCAN phonons and stiffness of the unstrained crystal, in VASP (32 atoms): 4,470 s on 32 vCPUs (AMD EPYC)."]}